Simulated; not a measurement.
{"series": "Be at the grain boundaries of Cu (fcc)", "what_changes": "the boundary", "about": "These values are gathered from the members' own records, and the series may have further members that aren't given here. A pair of members is compared in the methods that have both. The methods disagree on it if two put it in opposite orders, each by more than any stated margin, and it's otherwise too close to tell if one is within that margin. Signs are counted likewise. A percentage is null where the mean size is within the margin. Agreement between methods doesn't show that they're right.", "quantities": [{"quantity": "segregation energy, in eV: the guest's lowest form at the boundary less its lowest in the bulk, so negative where it's bound", "methods_and_checks": ["r²SCAN relaxations, from a learned potential's search, with the other methods as single points on those structures, scaled to their own lattices. They're at 0 K, with one guest in a small periodic cell. In our tests on 14 cases in metals, twice the area moved the lowest segregation energy by 0.04 eV on average (6% of the mean size, and at most 0.20 eV), and the change in the work of separation by 0.05 eV on average (5% of the mean size, and at most 0.39 eV). Harder searches on other potentials found a form over 0.05 eV lower, in the bulk or at the boundary, in none of 40 random cases, and on the faces in 1 of 40. This sort missed its lab check, of segregation energies in metals. Differences between guests' enthalpies in one metal were off by 0.43 eV, or 139% of their measured size. The median of three of our higher-energy boundaries stood for a polycrystal. Ours is the lowest site's energy at 0 K, while a measurement is made hot, and averages over many sites."], "members": [{"member": "Σ3 (111)[1-10] symmetric tilt boundary", "r²SCAN": -0.01, "PBEsol": -0.01, "RPBE": -0.01}, {"member": "Σ5 (310)[001] symmetric tilt boundary", "r²SCAN": -0.51, "PBEsol": -0.54, "RPBE": -0.51}], "agreement": {"margin": 0.05, "all methods": {"on_each_member's_sign": {"agree": 1, "disagree": 0, "too_close_to_tell": 1}, "on_each_pair's_order": {"agree": 1, "disagree": 0}}, "PBEsol against r²SCAN": {"on_each_member's_sign": {"agree": 1, "disagree": 0, "too_close_to_tell": 1}, "on_each_pair's_order": {"agree": 1, "disagree": 0}, "mean_difference": -0.015, "mean_absolute_difference_as_percent_of_the_mean_size": 5.8, "mean_absolute_difference_in_changes_between_members_as_percent_of_their_mean_size": 6.0}, "RPBE against r²SCAN": {"on_each_member's_sign": {"agree": 1, "disagree": 0, "too_close_to_tell": 1}, "on_each_pair's_order": {"agree": 1, "disagree": 0}, "mean_difference": 0.0, "mean_absolute_difference_as_percent_of_the_mean_size": 0.0, "mean_absolute_difference_in_changes_between_members_as_percent_of_their_mean_size": 0.0}}}, {"quantity": "change in the ideal work of separation, in eV for each guest, when the boundary is parted into two free faces, with the guest in its lowest form on or just under either face", "methods_and_checks": ["r²SCAN relaxations, from a learned potential's search, with the other methods as single points on those structures, scaled to their own lattices. They're at 0 K, with one guest in a small periodic cell. In our tests on 14 cases in metals, twice the area moved the lowest segregation energy by 0.04 eV on average (6% of the mean size, and at most 0.20 eV), and the change in the work of separation by 0.05 eV on average (5% of the mean size, and at most 0.39 eV). Harder searches on other potentials found a form over 0.05 eV lower, in the bulk or at the boundary, in none of 40 random cases, and on the faces in 1 of 40. This sort passed its lab check, of the sign of a guest's effect on cohesion in metals. Most of those measurements are loose, and the size of the change is unchecked."], "members": [{"member": "Σ3 (111)[1-10] symmetric tilt boundary", "r²SCAN": 0.02, "PBEsol": 0.01, "RPBE": 0.01}, {"member": "Σ5 (310)[001] symmetric tilt boundary", "r²SCAN": 0.46, "PBEsol": 0.48, "RPBE": 0.46}], "agreement": {"margin": 0.05, "all methods": {"on_each_member's_sign": {"agree": 1, "disagree": 0, "too_close_to_tell": 1}, "on_each_pair's_order": {"agree": 1, "disagree": 0}}, "PBEsol against r²SCAN": {"on_each_member's_sign": {"agree": 1, "disagree": 0, "too_close_to_tell": 1}, "on_each_pair's_order": {"agree": 1, "disagree": 0}, "mean_difference": 0.005, "mean_absolute_difference_as_percent_of_the_mean_size": 6.2, "mean_absolute_difference_in_changes_between_members_as_percent_of_their_mean_size": 6.8}, "RPBE against r²SCAN": {"on_each_member's_sign": {"agree": 1, "disagree": 0, "too_close_to_tell": 1}, "on_each_pair's_order": {"agree": 1, "disagree": 0}, "mean_difference": -0.005, "mean_absolute_difference_as_percent_of_the_mean_size": 2.1, "mean_absolute_difference_in_changes_between_members_as_percent_of_their_mean_size": 2.3}}}]}